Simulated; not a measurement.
{"formula": "CrTa4S8", "space_group": "P6_3/mmc", "property": "orbital make-up of the electronic states", "method": {"name": "r²SCAN, with Löwdin's projections of the states", "program": "our DFT code", "known_error": "In our tests on 61 crystals, our DFT code and VASP agreed within 0.05 eV on a centre and 1 point on a share nine times in ten, but another choice of orbitals often changes a share by 10 to 60% of itself, and typically moves a centre by 0.1 eV, or by 0.3 for an early metal's d and 0.7 for a metal's p."}, "notes": ["Our DFT code projects the states on free atoms' orbitals, made orthogonal by Löwdin's method, and our own script averages over energy, so counts and shares are approximate.", "A shell's centre is the mean energy of the middle 80% of its filled states, over all its element's atoms, and its marks are the means around their 10% and 90% points. Its count includes its share of the bonds, so a formally empty shell has one too.", "Energies are from the Fermi level, and states are counted down to −17 eV. A shell may have gaps between its marks, so its centre is a mean and needn't be a level. Weight in a distant band can pull a mark far out, and the centre too.", "Densities of states are of both spins, and are converged to about 5%, except beside narrow peaks and in dips. Those at the Fermi level are averaged over about 0.1 eV, so beside a steep edge they take in its tail.", "The rest of the states lies in shells that aren't named, such as most elements' outer s, or in no orbital, as between the atoms. Most metals' empty p shells aren't projected on, so their neighbours' counts and shares take in part of that weight.", "These states are calculated without spin–orbit coupling, which would split Ta 5d.", "The remaining notes are on the crystal's structure and ground state.", "Without a U, r²SCAN can turn an insulating sulfide or selenide with moments into a metal, as r²SCAN did GaV₄S₈ in our tests, though most such metals had no gap in HSE06 either.", "r²SCAN can give a metal moments that are too large, or that the real one lacks, and can choose the wrong order."], "values": {"filled_shells": {"Cr 3d": {"electrons_per_atom": 4.8, "centre_eV": -3.04, "lower_mark_eV": -6.3, "upper_mark_eV": -1.2}, "Ta 5d": {"electrons_per_atom": 4.0, "centre_eV": null, "lower_mark_eV": null, "upper_mark_eV": -0.5}, "S 3p": {"electrons_per_atom": 4.5, "centre_eV": -4.13, "lower_mark_eV": -6.3, "upper_mark_eV": -2.1}}, "states_at_the_fermi_level_per_eV_per_atom": 0.22, "mean_states_per_eV_per_atom_in_ranges_from_the_fermi_level": {"−1.5 to 0 eV": 0.38, "−0.3 to 0 eV": 0.33, "0 to 0.3 eV": 0.15, "0 to 1.5 eV": 0.21}, "shares_at_the_fermi_level_percent": {"Ta 5d": 67, "S 3p": 18, "Cr 3d": 9, "the rest": 6}, "states_at_the_fermi_level_per_eV_per_atom_of_its_element": {"Cr 3d": 0.25, "Ta 5d": 0.48, "S 3p": 0.066}}, "structure": {"cell": {"a": 6.644, "c": 12.163}, "sites": [["Cr", "2a", 0, 0, 0], ["Ta", "2b", 0, 0, 0.25], ["Ta", "6h", 0.4936, 0.9872, 0.25], ["S", "4f", "1/3", "2/3", 0.1186], ["S", "12k", 0.1668, 0.3336, 0.6221]], "relaxed_in": "r²SCAN", "starting_structure": "a guess, made by putting other elements into another crystal's structure, and relaxing or resizing it with learned potentials"}, "ground_state": {"method": "r²SCAN", "program": "our DFT code", "energy_above_hull_meV_per_atom": 0, "magnetic_order": "antiferromagnetic"}, "notes_on_the_results": {"notes": ["Part of Ta 5d lies far down, among the s bands, which pull its lower mark down to −9.8 eV, and can pull its centre too, which comes out at −3.38 eV, so neither is given as a value.", "Within 1.5 eV of the Fermi level the density of states, per eV and atom and averaged over about 0.1 eV, is highest (0.65) at the upper end of that range. Within 1.5 eV of the Fermi level it is lowest (0.017) at +1.15 eV."]}, "run_times": {"this_property": ["Our DFT code, r²SCAN single point with density of states (52 atoms, 54 k-points, 360-point k-mesh for the density of states, spin-polarised): 5.6 min on 16 vCPUs (AMD EPYC)."]}}